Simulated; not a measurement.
{"series": "Wet etching by F⁻, with 4 further water molecules: Si–OSiH₃, with OH or CH₃ on the centre", "what_changes": "the number of CH₃ groups on the centre", "about": "These values are gathered from the members' own records, and the series may have further members that aren't given here. A pair of members is compared in the methods that have both. The methods disagree on it if two put it in opposite orders, each by more than any stated margin, and it's otherwise too close to tell if one is within that margin. Signs are counted likewise. A percentage is null where the mean size is within the margin. Agreement between methods doesn't show that they're right.", "quantities": [{"quantity": "the free-energy barrier at 25 °C, in kJ/mol, as the largest rise from the separate reactants, their complex or an intermediate", "methods_and_checks": ["Each cluster is a free molecule, whose name gives the bond that breaks after a dash, or as atoms 1 and 2 of its SMILES, and one step's rate isn't a film's etch rate. The functionals' values are def2-TZVPD single points by PySCF 2.15.1, in SMD water unless another continuum is named, on B3LYP-D4's structures, which a learned potential proposed, and with B3LYP-D4's vibrations. Any CCSD(T) is Psi4 1.11's DLPNO, with MP2's correction to the basis limit and ωB97M-V's solvation. The separate reactants are the cluster alone, and the etchant with its waters, each at 1 mol/L but for water, which is pure. Every method's barrier is along the path whose top is the lowest found by ωB97M-V, though it may start from a minimum beside that path, and every method's highest free energy is on that same path, which needn't be the lowest by the other methods. These calculations missed their check against measurements. ωB97M-V's barriers are 13 kJ/mol (17%) off on average for molecules in water, and order 49 of 53 clearly different pairs rightly, but its differences are about as far off as the measured ones are large. Against films' etch rates it's 27 kJ/mol (30%) off for Si, Ge and their compounds, and 44 (54%) too low for metals' oxides. It orders only 24 of 35 clear pairs of films rightly, and wrongly makes nitride faster than silica in dilute HF, and Ge slower than Si in H₂O₂."], "members": [{"member": "Si(OH)₃–OSiH₃", "note": "Associative.", "ωB97M-V": 73.2, "PBE0-D3(BJ)": 72.5, "r²SCAN-D4": 61.5, "LC-ωPBE-D3(BJ)": 84.6, "CCSD(T)": 78.3, "ωB97M-V in C-PCM": 64.2}, {"member": "Si(CH₃)(OH)₂–OSiH₃", "note": "Associative.", "ωB97M-V": 78.4, "PBE0-D3(BJ)": 79.3, "r²SCAN-D4": 69.2, "LC-ωPBE-D3(BJ)": 89.7, "ωB97M-V in C-PCM": 70.3}], "agreement": {"margin": 4.0, "all methods": {"on_each_member's_sign": {"agree": 2, "disagree": 0}, "on_each_pair's_order": {"agree": 1, "disagree": 0}}, "PBE0-D3(BJ) against ωB97M-V": {"on_each_member's_sign": {"agree": 2, "disagree": 0}, "on_each_pair's_order": {"agree": 1, "disagree": 0}, "mean_difference": 0.1, "mean_absolute_difference_as_percent_of_the_mean_size": 1.1, "mean_absolute_difference_in_changes_between_members_as_percent_of_their_mean_size": 30.8}, "r²SCAN-D4 against ωB97M-V": {"on_each_member's_sign": {"agree": 2, "disagree": 0}, "on_each_pair's_order": {"agree": 1, "disagree": 0}, "mean_difference": -10.5, "mean_absolute_difference_as_percent_of_the_mean_size": 13.8, "mean_absolute_difference_in_changes_between_members_as_percent_of_their_mean_size": 48.1}, "LC-ωPBE-D3(BJ) against ωB97M-V": {"on_each_member's_sign": {"agree": 2, "disagree": 0}, "on_each_pair's_order": {"agree": 1, "disagree": 0}, "mean_difference": 11.3, "mean_absolute_difference_as_percent_of_the_mean_size": 15.0, "mean_absolute_difference_in_changes_between_members_as_percent_of_their_mean_size": 1.9}, "ωB97M-V in C-PCM against ωB97M-V": {"on_each_member's_sign": {"agree": 2, "disagree": 0}, "on_each_pair's_order": {"agree": 1, "disagree": 0}, "mean_difference": -8.55, "mean_absolute_difference_as_percent_of_the_mean_size": 11.3, "mean_absolute_difference_in_changes_between_members_as_percent_of_their_mean_size": 17.3}}}, {"quantity": "the path's highest free energy above the separate reactants at 25 °C, in kJ/mol", "methods_and_checks": ["Each cluster is a free molecule, whose name gives the bond that breaks after a dash, or as atoms 1 and 2 of its SMILES, and one step's rate isn't a film's etch rate. The functionals' values are def2-TZVPD single points by PySCF 2.15.1, in SMD water unless another continuum is named, on B3LYP-D4's structures, which a learned potential proposed, and with B3LYP-D4's vibrations. Any CCSD(T) is Psi4 1.11's DLPNO, with MP2's correction to the basis limit and ωB97M-V's solvation. The separate reactants are the cluster alone, and the etchant with its waters, each at 1 mol/L but for water, which is pure. Every method's barrier is along the path whose top is the lowest found by ωB97M-V, though it may start from a minimum beside that path, and every method's highest free energy is on that same path, which needn't be the lowest by the other methods. These calculations missed their check against measurements. ωB97M-V's barriers are 13 kJ/mol (17%) off on average for molecules in water, and order 49 of 53 clearly different pairs rightly, but its differences are about as far off as the measured ones are large. Against films' etch rates it's 27 kJ/mol (30%) off for Si, Ge and their compounds, and 44 (54%) too low for metals' oxides. It orders only 24 of 35 clear pairs of films rightly, and wrongly makes nitride faster than silica in dilute HF, and Ge slower than Si in H₂O₂."], "members": [{"member": "Si(OH)₃–OSiH₃", "ωB97M-V": 73.2, "PBE0-D3(BJ)": 72.5, "r²SCAN-D4": 61.5, "LC-ωPBE-D3(BJ)": 84.6, "CCSD(T)": 78.3, "ωB97M-V in C-PCM": 64.2}, {"member": "Si(CH₃)(OH)₂–OSiH₃", "ωB97M-V": 78.4, "PBE0-D3(BJ)": 79.3, "r²SCAN-D4": 69.2, "LC-ωPBE-D3(BJ)": 89.7, "ωB97M-V in C-PCM": 70.3}], "agreement": {"margin": 4.0, "all methods": {"on_each_member's_sign": {"agree": 2, "disagree": 0}, "on_each_pair's_order": {"agree": 1, "disagree": 0}}, "PBE0-D3(BJ) against ωB97M-V": {"on_each_member's_sign": {"agree": 2, "disagree": 0}, "on_each_pair's_order": {"agree": 1, "disagree": 0}, "mean_difference": 0.1, "mean_absolute_difference_as_percent_of_the_mean_size": 1.1, "mean_absolute_difference_in_changes_between_members_as_percent_of_their_mean_size": 30.8}, "r²SCAN-D4 against ωB97M-V": {"on_each_member's_sign": {"agree": 2, "disagree": 0}, "on_each_pair's_order": {"agree": 1, "disagree": 0}, "mean_difference": -10.5, "mean_absolute_difference_as_percent_of_the_mean_size": 13.8, "mean_absolute_difference_in_changes_between_members_as_percent_of_their_mean_size": 48.1}, "LC-ωPBE-D3(BJ) against ωB97M-V": {"on_each_member's_sign": {"agree": 2, "disagree": 0}, "on_each_pair's_order": {"agree": 1, "disagree": 0}, "mean_difference": 11.3, "mean_absolute_difference_as_percent_of_the_mean_size": 15.0, "mean_absolute_difference_in_changes_between_members_as_percent_of_their_mean_size": 1.9}, "ωB97M-V in C-PCM against ωB97M-V": {"on_each_member's_sign": {"agree": 2, "disagree": 0}, "on_each_pair's_order": {"agree": 1, "disagree": 0}, "mean_difference": -8.55, "mean_absolute_difference_as_percent_of_the_mean_size": 11.3, "mean_absolute_difference_in_changes_between_members_as_percent_of_their_mean_size": 17.3}}}]}